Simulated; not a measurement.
{"material": "P-1 In₄Sn₃O₁₂(001) on P2₁2₁2₁ BeO₂H₂(101)", "family": "junctions of semiconductors and insulators", "design": {"substrate": "BeO2H2", "film": "In4Sn3O12", "fit": 1}, "method": "One abrupt interface between two stoichiometric slabs in vacuum, at 0 K, with the film strained to the substrate. Indices are on the axes of each space group's standard setting. Each crystal was relaxed beforehand in r²SCAN+rVV10 in VASP. The learned potential PET-MAD ranked its faces and endings, and with D3 chose the arrangement, and but for magnetic metals and some other magnets set the film's thinning and inner displacements and each slab's far face, which DFT holds as they are. r²SCAN+rVV10 in our DFT code (PAW, 480 eV, dipole correction) relaxed up to 6 Å on each side of the interface, and the same atoms of each slab alone, for up to three pairs of endings. The values are those of the pair with the highest work of separation less the cost of its two cuts, which is the potential's less what the bare slabs gain in DFT. Band edges are those of the unstrained bulk crystals in HSE06, plus any spin–orbit shift from r²SCAN in VASP, lined up by the atoms' potentials in each slab's middle, and followed to the interface along any field there.", "check_against_measurements": {"summary": "The valence offsets were compared with published measurements on 103 pairs, whatever face was measured, and the conduction offsets on 40, many of them derived from measured gaps. They were 0.91 and 0.93 eV off (root mean square). Half of the valence offsets were within 0.38 eV, but 19 missed by over 1 eV, and the worst by 3.9 eV. Sorted afterwards, those with a face that is said to be made neutral by a partly filled plane, or with a warning of a field, did no better than predicting no change, and those with a gap of over 6 eV were about 1.2 eV off. The work and the dipole are unchecked. About a fifth of the library was added after this comparison: most of its magnets, ordered alloys and semimetals, every crystal of over 24 atoms, and those with Pr, Nd or a noble gas.", "properties": {"valence offset": {"bar": "missed, with a mean error in a change of 0.92 eV, against a bar of 0.35 and 1.76 for predicting no change", "least_change_taken_as_resolved": "0.95 eV"}, "conduction offset": {"bar": "missed, with a mean error in a change of 0.70 eV, against a bar of 0.35 and 1.42 for predicting no change", "least_change_taken_as_resolved": "0.95 eV"}}}, "warnings": ["Only those faces of In₄Sn₃O₁₂ that have small cells were tried, so it may have one of lower energy.", "In₄Sn₃O₁₂ is an ordered cell, which stands for a crystal whose mixed atoms are usually disordered.", "Nothing tests how far the two crystals would react in time, or whether this interface could be grown. Other faces, endings or oxygen contents can give very different values."], "caution": "Some of these results are doubtful; see the notes after them.", "substrate": {"formula": "BeO2H2", "space_group": "P2_12_12_1", "lattice_lengths_A": [4.432, 4.564, 6.957], "face": "(101)", "cells_in_the_ending": 1, "outer_planes_before_relaxing": "OH, H₂ at 0.7 Å, BeO₃ at 1.5 Å, BeH at 1.7 Å (the cut goes through a plane of O₂H₃, and leaves it partly filled, with OH₂)", "on_the_relaxed_bare_face": "each element's outermost atom lies at a depth of 0.0 Å for H, 0.5 Å for O and 1.9 Å for Be", "hse06_gap_eV": 7.6, "r2scan_rvv10_gap_without_spin_orbit_coupling_eV": 6.24, "spin_orbit_coupling_included": false, "bare_ionisation_energy_eV": 8.4, "bare_electron_affinity_eV": 0.8}, "film": {"formula": "In4Sn3O12", "space_group": "P-1", "lattice_lengths_A": [6.178, 6.266, 12.492], "face": "(001)", "cells_in_the_ending": 1, "outer_planes_before_relaxing": "SnO₂, InO at 0.6 Å, O at 1.4 Å, InO at 1.9 Å", "on_the_relaxed_bare_face": "each element's outermost atom lies at a depth of 0.0 Å for O, 0.5 Å for Sn and 1.0 Å for In", "note": "The lattice lengths are the unstrained crystal's, and the bare levels the strained film's.", "hse06_gap_eV": 2.78, "r2scan_rvv10_gap_without_spin_orbit_coupling_eV": 1.78, "spin_orbit_coupling_included": true, "bare_ionisation_energy_eV": 8.36, "bare_electron_affinity_eV": 5.58}, "fit": "2 cells of In₄Sn₃O₁₂(001) on 2 of BeO₂H₂(101), with [110] along [10-1], in 75.3 Å² and 352 atoms; the film is strained by +2.5% and −3.8% in the plane and +1.4% along its normal", "values": {"valence_offset_eV": 0.41, "conduction_offset_eV": -4.41, "work_of_separation_J_per_m2": 1.02, "shortest_distance_across_A": 1.6, "interface_dipole_eV": 0.37, "alignment": "straddling (type I), with the lower conduction edge in In₄Sn₃O₁₂ and the higher valence edge in In₄Sn₃O₁₂"}, "standard_errors": {"work_of_separation_J_per_m2": 0.04, "valence_offset_eV": 0.19, "conduction_offset_eV": 0.19, "interface_dipole_eV": 0.22, "shortest_distance_across_A": 0.01}, "definitions": {"valence_offset_eV": "The film's valence edge less the substrate's.", "conduction_offset_eV": "The film's conduction edge less the substrate's.", "work_of_separation_J_per_m2": "The energy to part the interface into two relaxed slabs, with the film still strained.", "shortest_distance_across_A": "The shortest distance between an atom of the substrate and one of the film.", "interface_dipole_eV": "How far joining raises the film's levels against the substrate's, from where a common vacuum level puts them.", "standard_errors": "Rough allowances for tied endings, a field in a slab, charge in r²SCAN's bands or a semimetal's gap on the k-mesh. They aren't statistical, and leave out the method's own error."}, "search": ["the learned potential PET-MAD, with D3's dispersion, relaxed 96 placings of 3 pairs of endings, and has a work of separation of 1.06 J/m² for this one", "BeO₂H₂ ends, before relaxing and in one cell of its face, in OH, H₂ at 0.7 Å, BeO₃ at 1.5 Å, BeH at 1.7 Å (the cut goes through a plane of O₂H₃, and leaves it partly filled, with OH₂)", "In₄Sn₃O₁₂ ends, before relaxing and in one cell of its face, in SnO₂, InO at 0.6 Å, O at 1.4 Å, InO at 1.9 Å"], "other_endings": ["in the same DFT with In₄Sn₃O₁₂ ending in InO₂, SnO at 0.7 Å, O at 1.5 Å, InO at 1.9 Å, which ranks 0.02 J/m² behind: valence offset +0.02 eV, conduction offset −4.80 eV, dipole −0.06 eV and work of separation 1.10 J/m², with a bare ionisation energy of 8.31 eV for In₄Sn₃O₁₂ and O–H nearest across (its joined cell's furthest atom, of H, moved 0.84 Å)", "in the same DFT with In₄Sn₃O₁₂ ending in InO, O at 0.5 Å, SnO at 1.3 Å, InO₂ at 1.9 Å (the cut goes through a plane of InO₂, and leaves it partly filled, with InO), which ranks 0.06 J/m² behind: valence offset +1.04 eV, conduction offset −3.79 eV, dipole +1.30 eV and work of separation 1.04 J/m², with a bare ionisation energy of 8.67 eV for In₄Sn₃O₁₂ and O–H nearest across (its joined cell's furthest atom, of H, moved 1.33 Å; less sure, for a rearranged joined cell)", "another pair of endings ties with the first, in this ranking or in the potential's alone, so its values could have come first"], "bonding": "shortest distance across 1.60 Å (O–H, the film's atom first); contacts within 1.17 times their covalent radii and 0.7 Å of both atoms' shortest: O–Be 2.7 per nm² at 1.67–1.71 Å, Sn–O 2.7 per nm² at 2.03–2.34 Å, In–O 1.3 per nm² at 2.15 Å", "structure": {"cell_A": [[0.0, 8.249, 0.0], [-9.129, 0.0, 0.0], [0.0, 0.0, 57.6]], "symbols": "H O H H O Be O O H Be Be H O O Be O H H H O O H H H O Be O O H Be Be H O O Be O H H H O O H H H O Be O O H Be Be H O O Be O H H H O O H H H O Be O O H Be Be H O O Be O H H H O O H H H O Be O O H Be Be H O O Be O H H O H H O H H O Be O O H Be Be H O O Be O H H H O O H H H O Be O O H Be Be H O O Be O H H H O O H H H O Be O O H Be Be H O O Be O H H H O O H H H O Be O O H Be Be H O O Be O H H H O O H H H O Be O O H Be Be H O O Be O H H O H O O Sn O In O In O O Sn O O In O O Sn In O O O O In Sn O O In O O Sn O O In O In O Sn O O O O Sn O In O In O O Sn O O In O O Sn In O O O O In Sn O O In O O Sn O O In O In O Sn O O O O Sn O In O In O O Sn O O In O O Sn In O O O O In Sn O O In O O Sn O O In O In O Sn O O O O Sn O In O In O O Sn O O In O O Sn In O O O O In Sn O O In O O Sn O O In O In O Sn O O", "substrate_atoms": 200, "positions_from_the_learned_potential_A": [[-4.33, 6.67, 6.98], [-0.52, 6.99, 7.47], [-2.11, 4.94, 7.71], [-0.29, 0.17, 7.97], [-0.32, 1.01, 8.55], [-3.84, 2.03, 8.93], [-1.89, 4.99, 8.65], [-4.1, 3.54, 8.83], [-0.44, 3.84, 8.66], [-0.93, 6.35, 8.85], [-3.21, 4.71, 9.56], [-2.78, 7.22, 9.53], [-1.84, 7.42, 9.69], [-4.19, 5.99, 9.76], [-1.33, 0.7, 9.77], [-2.62, 1.69, 9.86], [-2.47, 2.5, 10.39], [-4.28, 6.14, 10.71], [-4.08, 0.84, 10.98], [-2.74, 4.2, 11.04], [-0.46, 0.94, 11.17], [-1.8, 4.22, 11.29], [-1.96, 7.22, 11.47], [-0.32, 2.69, 11.74], [-0.41, 3.49, 12.28], [-3.65, 4.4, 12.39], [-1.87, 7.37, 12.44], [-4.11, 5.96, 12.56], [-0.49, 6.19, 12.65], [-0.92, 0.45, 12.66], [-3.2, 7.08, 13.31], [-2.77, 1.33, 13.32], [-1.83, 1.57, 13.41], [-4.15, 0.16, 13.53], [-1.37, 3.12, 13.58], [-2.69, 4.04, 13.69], [-2.61, 4.85, 14.22], [-4.23, 0.3, 14.5], [-4.07, 3.35, 14.66], [-2.74, 6.58, 14.79], [-0.45, 3.33, 14.91], [-1.79, 6.56, 15.04], [-1.95, 1.36, 15.21], [-0.33, 5.05, 15.48], [-0.41, 5.87, 16.02], [-3.65, 6.78, 16.13], [-1.87, 1.5, 16.18], [-4.11, 0.09, 16.3], [-0.49, 0.33, 16.39], [-0.92, 2.83, 16.39], [-3.2, 1.21, 17.05], [-2.77, 3.71, 17.06], [-1.83, 3.95, 17.15], [-4.15, 2.54, 17.27], [-1.37, 5.51, 17.32], [-2.69, 6.42, 17.42], [-2.61, 7.23, 17.96], [-4.23, 2.68, 18.23], [-4.07, 5.73, 18.4], [-2.74, 0.71, 18.53], [-0.45, 5.71, 18.65], [-1.79, 0.69, 18.78], [-1.95, 3.74, 18.95], [-0.33, 7.44, 19.22], [-0.41, 0.0, 19.76], [-3.65, 0.92, 19.86], [-1.87, 3.88, 19.91], [-4.11, 2.47, 20.04], [-0.49, 2.71, 20.13], [-0.92, 5.21, 20.13], [-3.2, 3.59, 20.79], [-2.77, 6.1, 20.79], [-1.83, 6.33, 20.88], [-4.15, 4.92, 21.0], [-1.37, 7.89, 21.05], [-2.69, 0.55, 21.16], [-2.64, 1.34, 21.73], [-4.26, 5.01, 21.98], [-4.13, 8.09, 22.23], [-2.81, 3.05, 22.3], [-0.51, 8.12, 22.46], [-1.88, 3.05, 22.58], [-2.04, 6.29, 22.6], [-0.3, 1.54, 23.14], [-0.35, 2.36, 23.66], [-3.66, 3.27, 23.73], [-2.15, 6.52, 23.54], [-4.27, 4.83, 23.63], [-0.57, 4.88, 24.02], [-1.08, 7.66, 23.96], [-3.46, 6.09, 24.33], [-2.78, 0.51, 24.78], [-1.82, 0.58, 24.85], [-4.5, 7.28, 24.66], [-1.29, 2.15, 24.99], [-2.59, 3.08, 24.9], [-2.7, 3.79, 25.54], [-4.69, 7.37, 25.64], [-2.85, 5.54, 25.68], [-1.88, 5.61, 25.82], [-8.9, 6.67, 6.98], [-5.08, 6.99, 7.47], [-6.68, 4.94, 7.71], [-4.85, 0.17, 7.97], [-4.89, 1.01, 8.55], [-8.41, 2.03, 8.93], [-6.45, 4.99, 8.65], [-8.66, 3.54, 8.83], [-5.01, 3.84, 8.66], [-5.49, 6.35, 8.85], [-7.78, 4.71, 9.56], [-7.35, 7.22, 9.53], [-6.41, 7.42, 9.69], [-8.75, 5.99, 9.76], [-5.9, 0.7, 9.77], [-7.18, 1.69, 9.86], [-7.04, 2.5, 10.39], [-8.85, 6.14, 10.71], [-8.64, 0.84, 10.98], [-7.3, 4.2, 11.04], [-5.02, 0.94, 11.17], [-6.36, 4.22, 11.29], [-6.52, 7.22, 11.47], [-4.88, 2.69, 11.74], [-4.98, 3.49, 12.28], [-8.21, 4.4, 12.39], [-6.43, 7.37, 12.44], [-8.67, 5.96, 12.56], [-5.06, 6.19, 12.65], [-5.48, 0.45, 12.66], [-7.76, 7.08, 13.31], [-7.34, 1.33, 13.32], [-6.39, 1.57, 13.41], [-8.72, 0.16, 13.53], [-5.93, 3.12, 13.58], [-7.26, 4.04, 13.69], [-7.18, 4.85, 14.22], [-8.8, 0.3, 14.5], [-8.64, 3.35, 14.66], [-7.3, 6.58, 14.79], [-5.02, 3.33, 14.91], [-6.36, 6.56, 15.04], [-6.51, 1.36, 15.21], [-4.9, 5.05, 15.48], [-4.98, 5.87, 16.02], [-8.21, 6.78, 16.13], [-6.43, 1.5, 16.18], [-8.67, 0.09, 16.3], [-5.06, 0.33, 16.39], [-5.48, 2.83, 16.39], [-7.76, 1.21, 17.05], [-7.34, 3.71, 17.06], [-6.39, 3.95, 17.15], [-8.72, 2.54, 17.27], [-5.93, 5.51, 17.32], [-7.26, 6.42, 17.42], [-7.18, 7.23, 17.96], [-8.8, 2.68, 18.23], [-8.64, 5.73, 18.4], [-7.3, 0.71, 18.53], [-5.02, 5.71, 18.65], [-6.36, 0.69, 18.78], [-6.51, 3.74, 18.95], [-4.9, 7.44, 19.22], [-4.98, 0.0, 19.76], [-8.21, 0.92, 19.86], [-6.43, 3.88, 19.91], [-8.67, 2.47, 20.04], [-5.06, 2.71, 20.13], [-5.48, 5.21, 20.13], [-7.76, 3.59, 20.79], [-7.34, 6.1, 20.79], [-6.39, 6.33, 20.88], [-8.72, 4.92, 21.0], [-5.93, 7.89, 21.05], [-7.26, 0.55, 21.16], [-7.19, 1.3, 21.77], [-8.84, 5.04, 21.97], [-8.68, 8.09, 22.28], [-7.31, 3.14, 22.33], [-5.09, 8.16, 22.37], [-6.37, 3.07, 22.56], [-6.73, 6.16, 22.56], [-4.9, 1.53, 23.32], [-4.91, 2.27, 23.95], [-8.19, 3.28, 23.72], [-6.74, 6.4, 23.5], [-8.76, 4.81, 23.83], [-5.21, 4.95, 23.76], [-5.75, 7.67, 23.76], [-7.92, 6.01, 24.52], [-7.52, 0.18, 24.72], [-6.68, 0.56, 24.4], [-8.94, 7.2, 24.9], [-6.05, 1.85, 25.1], [-7.23, 3.04, 25.05], [-6.96, 3.94, 25.37], [-0.05, 7.21, 25.84], [-6.92, 5.55, 25.8], [-6.09, 5.91, 25.46], [-7.14, 0.25, 50.58], [-6.12, 5.63, 50.62], [-8.9, 1.04, 50.12], [-7.73, 2.81, 49.9], [-5.95, 1.71, 49.61], [-4.5, 3.12, 49.27], [-6.89, 6.77, 49.05], [-5.4, 0.02, 48.57], [-0.04, 1.51, 48.13], [-3.69, 7.45, 47.96], [-2.64, 0.91, 47.71], [-6.51, 2.28, 47.38], [-5.01, 3.84, 47.14], [-7.46, 7.64, 46.93], [-4.42, 7.87, 46.06], [-6.2, 0.7, 46.01], [-2.88, 1.59, 45.62], [-4.84, 2.22, 45.36], [-0.94, 0.74, 45.39], [-6.49, 7.42, 44.46], [-7.16, 1.82, 44.49], [-9.11, 2.43, 44.28], [-5.8, 3.31, 43.82], [-2.96, 0.36, 43.75], [-9.04, 0.47, 42.97], [-6.9, 0.13, 42.65], [-5.4, 1.74, 42.5], [-4.82, 7.29, 42.22], [-3.73, 0.74, 41.83], [-7.33, 6.62, 41.39], [-6.59, 3.95, 41.29], [-0.51, 1.35, 41.05], [-7.5, 0.94, 40.74], [-6.19, 2.37, 39.95], [-4.46, 1.07, 39.89], [-7.46, 7.42, 39.44], [-5.53, 6.65, 39.34], [-4.79, 3.91, 39.27], [-7.25, 3.4, 38.34], [-6.52, 0.65, 38.26], [-4.58, 8.14, 38.16], [-3.03, 2.1, 37.72], [-5.86, 4.93, 37.65], [-9.11, 2.24, 36.87], [-6.97, 1.83, 36.55], [-5.46, 3.35, 36.32], [-4.72, 0.68, 36.22], [-3.75, 2.44, 35.77], [-7.23, 0.02, 35.38], [-2.08, 1.43, 35.11], [-5.15, 7.17, 34.96], [-7.57, 2.71, 34.63], [-4.52, 2.82, 33.86], [-6.25, 4.0, 33.78], [-7.5, 0.75, 33.33], [-0.32, 1.36, 33.12], [-5.56, 8.13, 33.15], [-6.54, 2.45, 32.2], [-2.65, 0.93, 32.22], [-4.62, 1.55, 31.99], [-5.87, 6.57, 31.58], [-7.58, 7.77, 31.53], [-4.61, 7.86, 30.66], [-7.06, 3.4, 30.41], [-0.94, 1.0, 30.19], [-4.76, 2.19, 29.87], [-8.36, 8.16, 29.65], [-7.27, 1.63, 29.27], [-6.74, 7.19, 29.03], [-5.25, 0.52, 28.58], [-2.98, 0.05, 28.42], [-6.26, 5.56, 27.87], [-8.88, 0.42, 27.7], [-7.83, 2.19, 27.24], [-5.98, 1.66, 26.77], [-4.9, 7.15, 27.16], [-2.58, 4.38, 50.58], [-1.55, 1.5, 50.62], [-4.33, 5.16, 50.12], [-3.16, 6.93, 49.9], [-1.39, 5.83, 49.61], [-9.06, 7.24, 49.27], [-2.33, 2.64, 49.05], [-0.84, 4.14, 48.57], [-4.61, 5.64, 48.13], [-8.25, 3.33, 47.96], [-7.2, 5.03, 47.71], [-1.95, 6.41, 47.38], [-0.45, 7.96, 47.14], [-2.9, 3.51, 46.93], [-8.98, 3.74, 46.06], [-1.64, 4.82, 46.01], [-7.44, 5.72, 45.62], [-0.28, 6.34, 45.36], [-5.51, 4.87, 45.39], [-1.93, 3.3, 44.46], [-2.59, 5.94, 44.49], [-4.55, 6.55, 44.28], [-1.23, 7.43, 43.82], [-7.53, 4.48, 43.75], [-4.48, 4.59, 42.97], [-2.33, 4.25, 42.65], [-0.83, 5.87, 42.5], [-0.25, 3.16, 42.22], [-8.3, 4.86, 41.83], [-2.76, 2.5, 41.39], [-2.02, 8.07, 41.29], [-5.08, 5.47, 41.05], [-2.93, 5.07, 40.74], [-1.62, 6.5, 39.95], [-9.02, 5.2, 39.89], [-2.9, 3.29, 39.44], [-0.96, 2.52, 39.34], [-0.23, 8.03, 39.27], [-2.69, 7.52, 38.34], [-1.95, 4.78, 38.26], [-0.01, 4.02, 38.16], [-7.59, 6.22, 37.72], [-1.3, 0.81, 37.65], [-4.55, 6.36, 36.87], [-2.41, 5.96, 36.55], [-0.89, 7.48, 36.32], [-0.16, 4.81, 36.22], [-8.31, 6.57, 35.77], [-2.66, 4.14, 35.38], [-6.65, 5.56, 35.11], [-0.58, 3.05, 34.96], [-3.0, 6.84, 34.63], [-9.09, 6.95, 33.86], [-1.68, 8.12, 33.78], [-2.93, 4.88, 33.33], [-4.89, 5.48, 33.12], [-0.99, 4.01, 33.15], [-2.0, 6.58, 32.26], [-7.23, 5.08, 32.26], [-0.04, 5.74, 32.07], [-1.28, 2.47, 31.64], [-3.03, 3.55, 31.49], [-0.02, 3.79, 30.68], [-2.46, 7.61, 30.5], [-5.59, 4.94, 30.21], [-0.33, 6.52, 30.08], [-3.82, 3.94, 29.6], [-2.83, 5.74, 29.54], [-2.08, 3.24, 28.77], [-0.64, 4.81, 28.82], [-7.77, 4.05, 28.23], [-1.6, 1.44, 27.91], [-4.42, 4.55, 27.75], [-3.14, 6.29, 27.58], [-1.14, 6.1, 27.32], [-0.54, 2.54, 26.41]], "relaxed_positions_A": [[-4.33, 6.67, 6.98], [-0.52, 6.99, 7.47], [-2.11, 4.94, 7.71], [-0.29, 0.17, 7.97], [-0.32, 1.01, 8.55], [-3.84, 2.03, 8.93], [-1.89, 4.99, 8.65], [-4.1, 3.54, 8.83], [-0.44, 3.84, 8.66], [-0.93, 6.35, 8.85], [-3.21, 4.71, 9.56], [-2.78, 7.22, 9.53], [-1.84, 7.42, 9.69], [-4.19, 5.99, 9.76], [-1.33, 0.7, 9.77], [-2.62, 1.69, 9.86], [-2.47, 2.5, 10.39], [-4.28, 6.14, 10.71], [-4.08, 0.84, 10.98], [-2.74, 4.2, 11.04], [-0.46, 0.94, 11.17], [-1.8, 4.22, 11.29], [-1.96, 7.22, 11.47], [-0.32, 2.69, 11.74], [-0.41, 3.49, 12.28], [-3.65, 4.4, 12.39], [-1.87, 7.37, 12.44], [-4.11, 5.96, 12.56], [-0.49, 6.19, 12.65], [-0.92, 0.45, 12.66], [-3.2, 7.08, 13.31], [-2.77, 1.33, 13.32], [-1.83, 1.57, 13.41], [-4.15, 0.16, 13.53], [-1.37, 3.12, 13.58], [-2.69, 4.04, 13.69], [-2.61, 4.85, 14.22], [-4.23, 0.3, 14.5], [-4.07, 3.35, 14.66], [-2.74, 6.58, 14.79], [-0.45, 3.33, 14.91], [-1.79, 6.56, 15.04], [-1.95, 1.36, 15.21], [-0.33, 5.05, 15.48], [-0.41, 5.87, 16.02], [-3.65, 6.78, 16.13], [-1.87, 1.5, 16.18], [-4.11, 0.09, 16.3], [-0.49, 0.33, 16.39], [-0.92, 2.83, 16.39], [-3.2, 1.21, 17.05], [-2.77, 3.71, 17.06], [-1.83, 3.95, 17.15], [-4.15, 2.54, 17.27], [-1.37, 5.51, 17.32], [-2.69, 6.42, 17.42], [-2.61, 7.23, 17.96], [-4.23, 2.68, 18.23], [-4.07, 5.73, 18.4], [-2.74, 0.71, 18.53], [-0.45, 5.71, 18.65], [-1.79, 0.69, 18.78], [-1.95, 3.74, 18.95], [-0.33, 7.44, 19.22], [-0.41, 0.0, 19.76], [-3.65, 0.92, 19.86], [-1.87, 3.88, 19.91], [-4.11, 2.47, 20.04], [-0.49, 2.71, 20.13], [-0.92, 5.21, 20.13], [-3.2, 3.59, 20.79], [-2.77, 6.1, 20.79], [-1.83, 6.33, 20.88], [-4.15, 4.92, 21.0], [-1.37, 7.89, 21.05], [-2.69, 0.55, 21.16], [-2.64, 1.35, 21.72], [-4.25, 5.02, 21.98], [-4.12, 8.12, 22.2], [-2.8, 3.05, 22.31], [-0.51, 8.13, 22.47], [-1.87, 3.05, 22.56], [-2.02, 6.3, 22.6], [-0.29, 1.52, 23.14], [-0.31, 2.33, 23.69], [-3.64, 3.27, 23.74], [-2.12, 6.52, 23.54], [-4.25, 4.82, 23.67], [-0.55, 4.85, 24.04], [-1.05, 7.66, 23.97], [-3.44, 6.1, 24.32], [-2.76, 0.51, 24.8], [-1.8, 0.57, 24.91], [-4.47, 7.29, 24.67], [-1.26, 2.15, 24.99], [-2.56, 3.08, 24.92], [-2.66, 3.8, 25.56], [-4.66, 7.38, 25.63], [-2.82, 5.58, 25.69], [-1.85, 5.64, 25.74], [-8.9, 6.67, 6.98], [-5.08, 6.99, 7.47], [-6.68, 4.94, 7.71], [-4.85, 0.17, 7.97], [-4.89, 1.01, 8.55], [-8.41, 2.03, 8.93], [-6.45, 4.99, 8.65], [-8.66, 3.54, 8.83], [-5.01, 3.84, 8.66], [-5.49, 6.35, 8.85], [-7.78, 4.71, 9.56], [-7.35, 7.22, 9.53], [-6.41, 7.42, 9.69], [-8.75, 5.99, 9.76], [-5.9, 0.7, 9.77], [-7.18, 1.69, 9.86], [-7.04, 2.5, 10.39], [-8.85, 6.14, 10.71], [-8.64, 0.84, 10.98], [-7.3, 4.2, 11.04], [-5.02, 0.94, 11.17], [-6.36, 4.22, 11.29], [-6.52, 7.22, 11.47], [-4.88, 2.69, 11.74], [-4.98, 3.49, 12.28], [-8.21, 4.4, 12.39], [-6.43, 7.37, 12.44], [-8.67, 5.96, 12.56], [-5.06, 6.19, 12.65], [-5.48, 0.45, 12.66], [-7.76, 7.08, 13.31], [-7.34, 1.33, 13.32], [-6.39, 1.57, 13.41], [-8.72, 0.16, 13.53], [-5.93, 3.12, 13.58], [-7.26, 4.04, 13.69], [-7.18, 4.85, 14.22], [-8.8, 0.3, 14.5], [-8.64, 3.35, 14.66], [-7.3, 6.58, 14.79], [-5.02, 3.33, 14.91], [-6.36, 6.56, 15.04], [-6.51, 1.36, 15.21], [-4.9, 5.05, 15.48], [-4.98, 5.87, 16.02], [-8.21, 6.78, 16.13], [-6.43, 1.5, 16.18], [-8.67, 0.09, 16.3], [-5.06, 0.33, 16.39], [-5.48, 2.83, 16.39], [-7.76, 1.21, 17.05], [-7.34, 3.71, 17.06], [-6.39, 3.95, 17.15], [-8.72, 2.54, 17.27], [-5.93, 5.51, 17.32], [-7.26, 6.42, 17.42], [-7.18, 7.23, 17.96], [-8.8, 2.68, 18.23], [-8.64, 5.73, 18.4], [-7.3, 0.71, 18.53], [-5.02, 5.71, 18.65], [-6.36, 0.69, 18.78], [-6.51, 3.74, 18.95], [-4.9, 7.44, 19.22], [-4.98, 0.0, 19.76], [-8.21, 0.92, 19.86], [-6.43, 3.88, 19.91], [-8.67, 2.47, 20.04], [-5.06, 2.71, 20.13], [-5.48, 5.21, 20.13], [-7.76, 3.59, 20.79], [-7.34, 6.1, 20.79], [-6.39, 6.33, 20.88], [-8.72, 4.92, 21.0], [-5.93, 7.89, 21.05], [-7.26, 0.55, 21.16], [-7.18, 1.32, 21.75], [-8.83, 5.05, 21.97], [-8.68, 8.12, 22.26], [-7.29, 3.14, 22.34], [-5.08, 8.17, 22.37], [-6.35, 3.08, 22.54], [-6.7, 6.16, 22.55], [-4.88, 1.53, 23.32], [-4.87, 2.25, 23.97], [-8.17, 3.26, 23.72], [-6.7, 6.38, 23.5], [-8.74, 4.78, 23.87], [-5.2, 4.96, 23.75], [-5.72, 7.66, 23.75], [-7.89, 5.99, 24.5], [-7.51, 0.16, 24.71], [-6.66, 0.53, 24.42], [-8.9, 7.18, 24.9], [-6.0, 1.82, 25.08], [-7.2, 3.0, 25.1], [-6.93, 3.91, 25.38], [-0.02, 7.19, 25.84], [-6.88, 5.53, 25.81], [-6.05, 5.89, 25.44], [-7.11, 0.26, 50.56], [-6.08, 5.63, 50.61], [-8.86, 1.04, 50.1], [-7.69, 2.82, 49.88], [-5.92, 1.71, 49.6], [-4.46, 3.13, 49.26], [-6.86, 6.77, 49.04], [-5.37, 0.02, 48.56], [-0.01, 1.52, 48.11], [-3.65, 7.46, 47.95], [-2.6, 0.92, 47.69], [-6.48, 2.29, 47.37], [-4.98, 3.84, 47.12], [-7.43, 7.65, 46.92], [-4.39, 7.87, 46.04], [-6.17, 0.71, 45.99], [-2.84, 1.6, 45.61], [-4.81, 2.23, 45.35], [-0.91, 0.75, 45.38], [-6.46, 7.43, 44.45], [-7.12, 1.83, 44.47], [-9.08, 2.44, 44.26], [-5.76, 3.31, 43.8], [-2.93, 0.36, 43.73], [-9.01, 0.48, 42.96], [-6.86, 0.14, 42.63], [-5.36, 1.75, 42.49], [-4.78, 7.29, 42.21], [-3.7, 0.74, 41.82], [-7.29, 6.63, 41.37], [-6.55, 3.96, 41.27], [-0.48, 1.35, 41.04], [-7.46, 0.95, 40.72], [-6.15, 2.38, 39.93], [-4.43, 1.08, 39.88], [-7.43, 7.43, 39.43], [-5.5, 6.66, 39.32], [-4.76, 3.91, 39.25], [-7.22, 3.41, 38.32], [-6.48, 0.66, 38.25], [-4.55, 8.15, 38.15], [-2.99, 2.11, 37.7], [-5.83, 4.94, 37.64], [-9.08, 2.24, 36.85], [-6.94, 1.84, 36.54], [-5.42, 3.36, 36.31], [-4.69, 0.69, 36.2], [-3.71, 2.45, 35.76], [-7.2, 0.03, 35.37], [-2.05, 1.44, 35.1], [-5.11, 7.18, 34.94], [-7.53, 2.72, 34.62], [-4.49, 2.83, 33.84], [-6.21, 4.01, 33.77], [-7.46, 0.76, 33.31], [-0.29, 1.37, 33.1], [-5.52, 8.14, 33.13], [-6.51, 2.45, 32.2], [-2.62, 0.93, 32.23], [-4.59, 1.55, 31.98], [-5.85, 6.56, 31.54], [-7.56, 7.77, 31.53], [-4.57, 7.86, 30.65], [-7.0, 3.36, 30.38], [-0.9, 0.98, 30.2], [-4.73, 2.19, 29.87], [-8.33, 8.14, 29.63], [-7.22, 1.59, 29.26], [-6.7, 7.12, 29.1], [-5.22, 0.51, 28.58], [-2.94, 0.04, 28.42], [-6.22, 5.54, 27.85], [-8.84, 0.4, 27.69], [-7.78, 2.17, 27.21], [-5.92, 1.63, 26.78], [-4.87, 7.13, 27.2], [-2.54, 4.39, 50.56], [-1.52, 1.51, 50.61], [-4.3, 5.17, 50.1], [-3.13, 6.94, 49.88], [-1.35, 5.84, 49.6], [-9.03, 7.25, 49.26], [-2.29, 2.65, 49.04], [-0.8, 4.15, 48.56], [-4.57, 5.64, 48.11], [-8.22, 3.34, 47.95], [-7.17, 5.04, 47.69], [-1.91, 6.41, 47.37], [-0.41, 7.97, 47.12], [-2.86, 3.52, 46.92], [-8.95, 3.75, 46.04], [-1.6, 4.83, 45.99], [-7.41, 5.72, 45.61], [-0.24, 6.35, 45.35], [-5.47, 4.87, 45.38], [-1.89, 3.31, 44.45], [-2.56, 5.95, 44.47], [-4.51, 6.56, 44.26], [-1.2, 7.44, 43.8], [-7.49, 4.49, 43.73], [-4.44, 4.6, 42.96], [-2.3, 4.26, 42.63], [-0.8, 5.88, 42.49], [-0.22, 3.17, 42.21], [-8.27, 4.87, 41.82], [-2.73, 2.51, 41.37], [-1.99, 8.08, 41.27], [-5.04, 5.48, 41.04], [-2.9, 5.08, 40.72], [-1.59, 6.51, 39.93], [-8.99, 5.21, 39.88], [-2.87, 3.3, 39.43], [-0.93, 2.53, 39.32], [-0.2, 8.04, 39.25], [-2.65, 7.53, 38.32], [-1.92, 4.79, 38.25], [0.02, 4.02, 38.15], [-7.56, 6.23, 37.7], [-1.26, 0.81, 37.64], [-4.52, 6.37, 36.85], [-2.37, 5.97, 36.54], [-0.86, 7.48, 36.31], [-0.12, 4.81, 36.2], [-8.28, 6.57, 35.76], [-2.63, 4.15, 35.37], [-6.61, 5.57, 35.1], [-0.55, 3.06, 34.94], [-2.97, 6.84, 34.62], [-9.05, 6.95, 33.84], [-1.65, 8.13, 33.77], [-2.9, 4.89, 33.31], [-4.86, 5.49, 33.1], [-0.96, 4.01, 33.13], [-1.96, 6.58, 32.26], [-7.2, 5.09, 32.27], [-0.01, 5.73, 32.05], [-1.25, 2.47, 31.61], [-3.0, 3.54, 31.49], [0.03, 3.76, 30.68], [-2.42, 7.61, 30.48], [-5.54, 4.91, 30.23], [-0.3, 6.5, 30.07], [-3.77, 3.93, 29.6], [-2.81, 5.73, 29.55], [-2.03, 3.19, 28.82], [-0.58, 4.77, 28.81], [-7.71, 4.02, 28.23], [-1.57, 1.42, 27.86], [-4.37, 4.53, 27.75], [-3.09, 6.28, 27.58], [-1.09, 6.09, 27.36], [-0.5, 2.54, 26.43]], "largest_force_eV_per_A": 0.15}, "notes_on_the_results": {"warnings": ["BeO₂H₂'s bare levels, and so the dipole, are those of its partly filled plane, and may be far from a real surface's. So may the line-up, where the crystals hardly bond."]}, "run_times": ["structure search with the learned potential PET-MAD and D3 (352 atoms): 2,988 s on 16 vCPUs (AMD EPYC).", "r²SCAN+rVV10 potentials and edges of a bulk crystal in our DFT code, 2 runs (20 to 38 atoms): 7 to 14 s each on 16 vCPUs (AMD EPYC).", "HSE06 band edges of a bulk crystal in our DFT code (20 atoms): 13 s on 16 vCPUs (Intel Xeon).", "HSE06 band edges of a bulk crystal in our DFT code (38 atoms): 17 s on 60 vCPUs (AMD EPYC).", "r²SCAN+rVV10 relaxation of a slab in our DFT code, 7 runs (152 to 352 atoms): 118 to 1,583 s each on 16 vCPUs (Intel Xeon).", "r²SCAN+rVV10 single point of a slab in our DFT code, 7 runs (152 to 352 atoms): 89 to 394 s each on 16 vCPUs (Intel Xeon)."]}